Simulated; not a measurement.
{"property": "wetting of a surface by a metal: the energies of its first pseudomorphic layers", "metal": "Ti", "substrate": "Pd(111)", "series": ["Whole layers on Pd(111), by the metal", "Whole layers of Ti, by the substrate"], "slab": "The slab was cut from the bulk crystal, and its lowest 2 atoms are held. Its cell has 8 atoms.", "method": "Plane-wave PAW DFT, with a dipole correction, a 17×17 k-mesh and 0.15 eV of Gaussian smearing, from which the energies are extrapolated to none. r²SCAN+rVV10 (cutoff 450 eV) chose the structures. PBEsol (420 eV), rev-vdW-DF2 (420 eV) and RPBE (420 eV) relaxed those again wherever they give a value, with no wider search. Each of these has its own lattice constant. In the DFT code each final energy had a search for lower electronic states with collinear spins, which doesn't try every magnetic order. There is no spin–orbit, zero-point or thermal term, and no vibrations were calculated. The free atom is in each method's lowest state, which needn't be the real atom's.", "search": "Each layer has one atom in the face's smallest cell. It was relaxed from each deep hollow of the best stack so far. Each method then relaxed the best again from a shifted start with no symmetry, while the other places may be saddles. The buried layer began as the first, with its atom and the substrate's top one swapped. The face's smallest cell allows nothing with a longer period, such as a slightly denser or looser layer, a dislocation, a ripple, or an alloy or antiferromagnetic order within a layer, any of which could lie lower. The clean face is unreconstructed too, which favours wetting where the real one reconstructs.", "definitions": "A layer's energy is the best stack's with it less the best without it, for each atom, over the unstrained bulk metal. If the first is negative, a whole layer is lower than large islands on this bare surface, so the metal wets it in equilibrium. If it's positive, this pseudomorphic layer alone doesn't wet.", "known_errors": "This method missed our own mark against measurements. In r²SCAN+rVV10 the first layer's sign gave the observed growth in 29 of 35 pairs, and wrongly said 'wets' in 1 and 'does not wet' in 5, while guessing that metals alone are wetted gets 29. Most of the latter misses are cobalt's. Real growth needn't be in equilibrium, and no nitride or carbide was among those pairs. On twelve of their own faces, metals' layers, which should be zero, were within 0.04 eV of it (about 1% of their cohesive energies). The smallest cell can hold a layer that isn't stable. Growing a stack layer by layer can miss a lower one. ", "doubts": ["Some of these results are doubtful; see the notes after them."], "layers'_energies_over_the_bulk_metal_eV": {"layer 1": {"r²SCAN+rVV10": -0.3, "PBEsol": -0.3, "rev-vdW-DF2": -0.29, "RPBE": -0.18}, "layer 2": {"r²SCAN+rVV10": -0.07, "PBEsol": -0.08, "rev-vdW-DF2": -0.11, "RPBE": -0.09}, "layer 3": {"r²SCAN+rVV10": 0.19, "PBEsol": 0.13, "rev-vdW-DF2": 0.12, "RPBE": 0.14}}, "agreement_on_the_sign": {"layer 1": "all 4 methods agree", "layer 2": "all 4 methods agree", "layer 3": "all 4 methods agree"}, "first_layer's_change_of_the_surface_energy_J_per_m2": {"r²SCAN+rVV10": -0.73, "PBEsol": -0.73, "rev-vdW-DF2": -0.7, "RPBE": -0.42}, "first_layer's_binding_against_free_atoms_eV": {"r²SCAN+rVV10": 5.17, "PBEsol": 6.12, "rev-vdW-DF2": 5.67, "RPBE": 4.99}, "first_layer_buried_under_the_substrate's_top_layer_over_lying_on_it_eV": {"r²SCAN+rVV10": -1.13, "PBEsol": -1.21, "rev-vdW-DF2": -1.21, "RPBE": -1.21}, "free_atom's_unpaired_electrons": {"r²SCAN+rVV10": 4.0, "PBEsol": 4.0, "rev-vdW-DF2": 3.5, "RPBE": 3.7}, "bulk_metal_cohesive_energy_eV": {"r²SCAN+rVV10": 4.87, "PBEsol": 5.82, "rev-vdW-DF2": 5.38, "RPBE": 4.81}, "in_r²SCAN+rVV10": {"surface_cell_ang": [[2.751, 0.0], [1.375, 2.382]], "bulk_metal": "hcp, with a = 2.928 Å and c = 4.625 Å", "principal_strains_of_the_layers_percent": {"against its own hcp (0001)": [-6.0, -6.0]}, "clean_slab": {"work_function_eV": 5.26}, "with 1 layer": {"neighbours_beneath_from_the_first_layer_up": ["3 Pd at 2.66 Å, and straight above Pd at a depth of 6.73 Å"], "top_layer's_other_places_over_this_one_eV": {"3 Pd at 2.66 Å, and straight above Pd at a depth of 4.45 Å": 0.0}, "bader_charges_from_the_first_layer_up_e": [0.49], "Hirshfeld_moments_from_the_first_layer_up_muB": [1.2], "top_layer's_d_band_centre_within_-10_to_8_eV_of_the_Fermi_level_eV": 1.11, "work_function_eV": 4.32, "atoms_ang": ["Pd 1.376 0.794 2.000", "Pd 2.751 1.588 4.246", "Pd -0.001 0.001 6.487", "Pd 1.372 0.796 8.736", "Pd 2.746 1.591 10.986", "Pd -0.007 0.004 13.237", "Pd 1.367 0.799 15.507", "Pd 2.742 1.593 17.832", "Ti 4.117 2.388 19.965"]}, "with 2 layers": {"neighbours_beneath_from_the_first_layer_up": ["3 Pd at 2.65 Å, and straight above Pd at a depth of 6.73 Å", "3 Ti at 2.76 Å, and straight above Pd at a depth of 6.72 Å"], "top_layer's_other_places_over_this_one_eV": {"3 Ti at 2.76 Å, and straight above Pd at a depth of 4.40 Å": 0.04}, "Hirshfeld_moments_from_the_first_layer_up_muB": [-0.16, 1.23], "top_layer's_d_band_centre_within_-10_to_8_eV_of_the_Fermi_level_eV": 1.29, "work_function_eV": 4.23, "atoms_ang": ["Pd 1.376 0.794 2.000", "Pd 2.751 1.588 4.246", "Pd 0.001 0.000 6.486", "Pd 1.378 0.794 8.734", "Pd 2.756 1.588 10.982", "Pd 0.009 -0.002 13.234", "Pd 1.387 0.792 15.504", "Pd 2.764 1.586 17.838", "Ti 4.141 2.380 19.960", "Ti 5.517 3.175 22.220"]}, "with 3 layers": {"neighbours_beneath_from_the_first_layer_up": ["3 Pd at 2.66 Å, and straight above Pd at a depth of 6.73 Å", "3 Ti at 2.86 Å, and straight above Pd at a depth of 6.84 Å", "3 Ti at 2.86 Å, and straight above Ti at a depth of 4.76 Å"], "top_layer's_other_places_over_this_one_eV": {"3 Ti at 2.86 Å, and straight above Pd at a depth of 6.87 Å": 0.02}, "Hirshfeld_moments_from_the_first_layer_up_muB": [0.03, -0.04, 1.12], "top_layer's_d_band_centre_within_-10_to_8_eV_of_the_Fermi_level_eV": 1.32, "work_function_eV": 4.33, "atoms_ang": ["Pd 1.376 0.794 2.000", "Pd 2.751 1.588 4.246", "Pd 0.002 0.000 6.486", "Pd 1.379 0.795 8.735", "Pd 2.756 1.590 10.983", "Pd 0.006 0.002 13.235", "Pd 1.382 0.796 15.504", "Pd 2.758 1.591 17.837", "Ti 4.133 2.385 19.968", "Ti 5.508 3.180 22.343", "Ti 8.259 4.768 24.726"]}, "with the buried layer": {"top_atoms_ang": ["Pd -0.001 0.001 13.250", "Pd 1.374 0.796 15.569", "Ti 2.749 1.590 17.721", "Pd 5.500 3.178 19.850"]}}, "notes_on_the_results": {"doubts": ["The program questioned the state or energy of the stack of 1 in r²SCAN+rVV10 (unconfirmed_state) and the buried layer in RPBE (unconfirmed_state).", "The clean slab is magnetic in r²SCAN+rVV10 and RPBE, which may be an artefact, and the energies there include whatever of that magnetism the metal quenches."]}, "run_times": ["r²SCAN+rVV10 relaxation of a bulk metal in the DFT code, 2 runs (1 to 2 atoms): 9 to 12 s each on 8 vCPUs (AMD EPYC).", "r²SCAN+rVV10 relaxation of a clean slab (8 atoms): 162 s on 16 vCPUs (AMD EPYC).", "r²SCAN+rVV10 relaxation of whole layers, with the search for lower states, in the DFT code, 8 runs (9 to 11 atoms): 425 to 896 s each on 8 vCPUs (AMD EPYC).", "r²SCAN+rVV10 relaxation of whole layers from a shifted start, with no symmetry, in the DFT code, 4 runs (9 to 11 atoms): 179 to 259 s each on 8 vCPUs (AMD EPYC).", "PBEsol relaxation of a bulk metal in the DFT code, 2 runs (1 to 2 atoms): 7 to 9 s each on 8 vCPUs (AMD EPYC).", "PBEsol relaxation of a clean slab (8 atoms): 14 s on 16 vCPUs (AMD EPYC).", "PBEsol relaxation of whole layers, with the search for lower states, in the DFT code, 4 runs (9 to 11 atoms): 214 to 437 s each on 8 vCPUs (AMD EPYC).", "PBEsol relaxation of whole layers from a shifted start, with no symmetry, in the DFT code, 4 runs (9 to 11 atoms): 53 to 455 s each on 8 vCPUs (AMD EPYC).", "rev-vdW-DF2 relaxation of a bulk metal in the DFT code, 2 runs (1 to 2 atoms): 9 s each on 8 vCPUs (AMD EPYC).", "rev-vdW-DF2 relaxation of a clean slab (8 atoms): 10 s on 16 vCPUs (AMD EPYC).", "rev-vdW-DF2 relaxation of whole layers, with the search for lower states, in the DFT code, 4 runs (9 to 11 atoms): 261 to 564 s each on 8 vCPUs (AMD EPYC).", "rev-vdW-DF2 relaxation of whole layers from a shifted start, with no symmetry, in the DFT code, 4 runs (9 to 11 atoms): 143 to 377 s each on 8 vCPUs (AMD EPYC).", "RPBE relaxation of a bulk metal in the DFT code, 2 runs (1 to 2 atoms): 9 to 12 s each on 8 vCPUs (AMD EPYC).", "RPBE relaxation of a clean slab (8 atoms): 8 s on 16 vCPUs (AMD EPYC).", "RPBE relaxation of whole layers, with the search for lower states, in the DFT code, 4 runs (9 to 11 atoms): 200 to 647 s each on 8 vCPUs (AMD EPYC, Intel Xeon).", "RPBE relaxation of whole layers from a shifted start, with no symmetry, in the DFT code, 4 runs (9 to 11 atoms): 108 to 162 s each on 8 vCPUs (AMD EPYC).", "r²SCAN+rVV10 single point of a clean slab, with the search for lower states, in the DFT code (8 atoms): 124 s on 16 vCPUs (AMD EPYC).", "r²SCAN+rVV10 states of a free atom in the DFT code (1 atoms): 146 s on 8 vCPUs (AMD EPYC).", "PBEsol single point of a clean slab, with the search for lower states, in the DFT code (8 atoms): 56 s on 16 vCPUs (AMD EPYC).", "PBEsol states of a free atom in the DFT code (1 atoms): 24 s on 8 vCPUs (AMD EPYC).", "rev-vdW-DF2 single point of a clean slab, with the search for lower states, in the DFT code (8 atoms): 54 s on 16 vCPUs (AMD EPYC).", "rev-vdW-DF2 states of a free atom in the DFT code (1 atoms): 72 s on 8 vCPUs (AMD EPYC).", "RPBE single point of a clean slab, with the search for lower states, in the DFT code (8 atoms): 65 s on 16 vCPUs (AMD EPYC).", "RPBE states of a free atom in the DFT code (1 atoms): 65 s on 8 vCPUs (AMD EPYC)."]}